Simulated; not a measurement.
{"film": "amorphous In–Ga–Zn oxide (In:Ga:Zn = 1:1:2)", "defect": "two H in an oxygen vacancy", "series": "Pairs of H in oxygen vacancies in amorphous In–Ga–Zn oxide (In:Ga:Zn = 1:1:2), from site to site", "method": "Plane-wave PAW DFT in our DFT code, at the one k-point (¼, ¼, ¼) and at the film's own fixed lattice. r²SCAN found the structures, with the middle of a smooth cutoff at 330 eV in the searches and then at 540 eV. HSE06, DD-PBE0 and HISS are single points at those structures, at 510 eV. DD-PBE0 has 1/ε∞ = 0.28 of exact exchange, by the film's calculated ε∞, and HISS is a double range-separated hybrid. An even number of electrons was relaxed without spin, and then tested for a lower magnetic state in r²SCAN, but in the hybrids only at saddles with a narrow gap. \"HSE06, relaxed\" is no single point, but has each structure converged again in HSE06. At each charge DFT relaxed starting structures about the site, and for a full shell that stayed there a learned potential proposed more. The lowest form at the site was taken, which needn't be the lowest in the cell. Where hops were searched, it then settled, step by step, into any lower minimum that it reaches with its electrons kept, either over less than 0.2 eV or, if that minimum is no hop away, by a way no higher than its lowest hop. Values are for the settled form unless they say otherwise. At charge 0 only forms with both H on metals were searched, and others may lie lower. At +2, which was searched less widely, the pair is H₂, or one H on metal with a hydroxyl near it. A hop moves an O or H by over 1.5 Å to another site, or changes what an H is bonded to. It keeps any trapped electrons at every minimum and saddle on its way, and in r²SCAN has a barrier back of at least 0.15 eV. Its barrier is r²SCAN's highest saddle over the start, with no zero-point energy or correction for images. Where it has several, those within 0.1 eV of that one were tested too, and some lower ones, as where its prefactor is large. Its rate adds the waiting time over any of them that lengthens the wait by a quarter or more in some method. An untested one may still be the slowest. A rate is along that one way, and counts no time in any minimum but the start. A hop's end may fall further. A single hop may be undone, so these aren't the activation energies of diffusion. Climbing-image nudged elastic bands (NEBs) ran towards the likeliest neighbouring minima. A saddle was sought at each hump, and any that converged was relaxed down both sides, until saddles, or NEBs with no hump, joined the two ends, or a few rounds had run. The lowest hops found are given, with each sort of end in turn. Rates are from harmonic transition-state theory with quantum modes and no thermal expansion, times Skodje and Truhlar's tunnelling factor for a parabolic barrier. A prefactor is one saddle's rate divided by exp(−barrier/kT), so it includes the zero-point energy, which the barrier leaves out. Every method's rate has r²SCAN's prefactor, in which any other mode within 15 cm⁻¹ of zero counts as 15. The modes are the whole cell's, at the lower cutoff. Structures and charges are r²SCAN's. In, Ga and Zn count as bonded to O within 2.65, 2.35 and 2.5 Å, and to H within 2.45, 2.2 and 2.25. A bond to O is broken or made if it passes that by 0.15 Å on both sides. Coordinates are in Å from the O, the vacant site, the H or the middle of two H.", "film's_making": "The film is modelled by 8 cubic, periodic and stoichiometric cells of 162 atoms, with no surface and no hydrogen of their own. A learned potential cooled each from a melt, at 30 K/ps from 1,900 to 700 K, at no pressure. Most compositions were cooled more slowly, but those like this one then tend to crystallise. r²SCAN relaxed the cells to zero pressure, though a cube keeps a shear stress of about 1 GPa, and aged them: it put a vacancy (neutral, and +2) or a proton at each O, or a hydride beside each metal atom, relaxed, undid that and relaxed again, and kept any form that was over 0.04 eV lower with no O–O or metal–metal bond. A wider search can still find lower ones. A sputtered or ALD film isn't made so, and its structure may differ.", "known_errors": "At 34 sites r²SCAN's search was repeated with twice the effort and another seed. Of their 50 lowest barriers, 37 stayed within 0.05 eV. The rest moved by a median of 24%, and three several-fold, mostly as the defect began in another form. At the full cutoff and with opposite finite differences, 12 hops' r²SCAN prefactors moved by 0.08 of a decade (root mean square; 20%), but the harmonic approximation itself wasn't tested. Converged again in cells eight times as large, in r²SCAN at the lower cutoff, 61 barriers moved by 0.10 eV (root mean square; 12% of their mean), and most where the defect rearranges the film widely. Nine more had saddles whose filled level lay over r²SCAN's conduction edge or within 0.3 eV of it, and at least four of those ionised. Even with their electrons kept at the defect, the nine fell by 25% on average (17% in HSE06 at those structures), and two by over 75%. At the same structures, 31 r²SCAN barriers differed in VASP by 0.05 eV (root mean square; 6%). Against the RPA at the same structures, 36 barriers of defects with H were on average 12% lower in r²SCAN, and 7 to 8% in HSE06 and DD-PBE0, while HISS's scattered by 12%. For 24 of bare vacancies, the root mean square difference was 5% in HSE06 and DD-PBE0, 10% in r²SCAN and 14% in HISS.", "lab_check": "We found no measured barrier or rate that is known to be this defect's, so these values are unchecked. Models of films' anneals and transistors' drift that were built on like calculations have missed their tests against measurements.", "cell": {"atoms": "In18 Ga18 Zn36 O90", "side_Å": 12.61, "film's_density_g/cm³": 5.67}, "site": "cell 3, site 109 (In2Zn2), an O that was chosen at random, apart from its cell's others", "charges": [{"charge": "0", "start": {"vacant_O_site_in_the_perfect_film": {"its_metals_(and_how_many_O_each_has)": "Zn at 1.98 Å (4 O), In at 2.11 Å (5 O), Zn at 2.13 Å (4 O), In at 2.21 Å (6 O)", "Bader_charge_e": -1.29, "electron's_potential_energy_over_the_mean_at_O_eV": -0.21}, "hydrogen_is": "two H on metals", "hydrogen": [{"nearest_O_Å": 2.575, "its_metals": "Zn at 1.72 Å (3 O), In at 1.77 Å (4 O)", "other_H_Å": 2.148, "Bader_charge_e": -0.42}, {"nearest_O_Å": 2.601, "its_metals": "In at 1.76 Å (5 O), Zn at 1.90 Å (3 O)", "other_H_Å": 2.148, "Bader_charge_e": -0.42}]}, "search": "31 relaxations at neighbouring places, 16 NEBs and 23 saddles", "ionising": "It can give electrons to the conduction band, as it becomes one H on metal and a hydroxyl. In r²SCAN the lowest such way found has its top 1.35 eV over the start. That is only an upper bound, and has no rate, since the band lies well over its true edge at this k-point.", "hops": [{"hop": "from two H on metals to one H on metal and a hydroxyl", "saddles_on_the_way": 1, "H_moves_Å": [0.88, 2.23], "film's_change": {"furthest_move": "Zn by 0.73 Å", "move_over_0.5_Å": "1 Zn", "bonds_broken": "1 In–O and 1 Zn–O", "bonds_made": "1 Zn–O"}, "saddle": {"its_unstable_mode_moves_most": "H", "hydrogen": [{"nearest_O_Å": 2.919, "its_metals": "Zn at 1.72 Å (3 O), In at 1.83 Å (4 O)", "other_H_Å": 2.724, "Bader_charge_e": -0.45}, {"nearest_O_Å": 1.713, "its_metals": "In at 1.69 Å (3 O)", "other_H_Å": 2.724, "Bader_charge_e": -0.09}], "atoms_within_3.5_Å_of_the_moving_H_xyz": "H 0.00 0.00 0.00; In -1.37 -0.46 0.87; O 0.53 -0.04 -1.63; O -0.88 2.31 0.79; H 0.67 -0.19 2.63; Zn 2.46 -0.29 -1.17; O 2.48 -1.46 0.40; O -1.20 -2.61 0.54; Ga 0.66 2.86 -0.15; Ga 0.22 1.32 -2.79; O 2.33 2.13 -0.24; Zn 0.53 -1.85 -2.54; Zn 1.81 -1.41 2.23; O -3.27 -0.73 -0.24", "imaginary_wavenumber_cm⁻¹": 452}, "end": {"hydrogen_is": "one H on metal and a hydroxyl", "hydrogen": [{"nearest_O_Å": 2.876, "its_metals": "Zn at 1.70 Å (3 O), In at 1.82 Å (4 O)", "other_H_Å": 3.545, "Bader_charge_e": -0.45}, {"nearest_O_Å": 0.997, "next_O_Å": 2.89, "between_those_O_Å": 2.92, "nearest_O's_metals": "Ga at 1.88 Å (5 O), Zn at 2.12 Å (5 O), Zn at 2.15 Å (4 O)", "other_H_Å": 3.545, "Bader_charge_e": 0.49}], "trapped_electrons": {"of_the_highest_filled_level": "In with 3 O has 27% (and gains 0.98 e)"}}, "end_over_the_start_eV": {"r²SCAN": -0.02, "HSE06": -0.1, "DD-PBE0": -0.08, "HISS": 0.06, "HSE06, relaxed": -0.1}, "barrier_eV": {"r²SCAN": 0.7, "HSE06": 0.66, "DD-PBE0": 0.66, "HISS": 0.72, "HSE06, relaxed": 0.68}, "barrier's_range_across_methods": {"eV": 0.06, "percent_of_their_mean": 9}, "repeats": [{"method": "Exact exchange with RPA correlation in our DFT code, on r²SCAN's orbitals, with a screening cutoff of 200 eV and at the same k-point and structures. The program warns of so coarse a mesh, but in one InGaZnO₄ cell a 2×2×2 one moved a level and two barriers by under 0.01 eV (about 1% of a barrier).", "barrier_eV": 0.64}], "zero-point_change_eV": -0.01, "rates": {"100 °C": {"prefactor_THz": 0.99, "log10_of_the_rate_per_second": {"r²SCAN": 2.5, "HSE06": 3.1, "DD-PBE0": 3.0, "HISS": 2.3, "HSE06, relaxed": 2.8}, "range_in_decades": 0.8, "H's_rate_over_D's": 1.7}, "250 °C": {"prefactor_THz": 0.86, "log10_of_the_rate_per_second": {"r²SCAN": 5.2, "HSE06": 5.6, "DD-PBE0": 5.5, "HISS": 5.0, "HSE06, relaxed": 5.4}, "range_in_decades": 0.6, "H's_rate_over_D's": 1.5}, "400 °C": {"prefactor_THz": 0.8, "log10_of_the_rate_per_second": {"r²SCAN": 6.6, "HSE06": 7.0, "DD-PBE0": 6.9, "HISS": 6.5, "HSE06, relaxed": 6.8}, "range_in_decades": 0.5, "H's_rate_over_D's": 1.5}}, "notes": ["At the end, in r²SCAN, the highest filled level lies over the conduction edge or within 0.3 eV of it, so in a larger cell the band may take its electrons."]}, {"hop": "from two H on metals to H₂", "saddles_on_the_way": 1, "H_moves_Å": [2.26, 0.91], "film's_change": {"furthest_move": "Zn by 0.62 Å", "move_over_0.5_Å": "1 Zn", "bonds_broken": "2 Zn–O", "bonds_made": "1 Ga–O and 1 Zn–O"}, "saddle": {"its_unstable_mode_moves_most": "H", "hydrogen": [{"nearest_O_Å": 2.773, "its_metals": "Zn at 1.92 Å (3 O), In at 2.11 Å (4 O), In at 2.41 Å (5 O)", "other_H_Å": 0.916, "Bader_charge_e": -0.06}, {"nearest_O_Å": 2.409, "its_metals": "In at 1.83 Å (5 O), Zn at 2.25 Å (3 O)", "other_H_Å": 0.916, "Bader_charge_e": -0.23}], "atoms_within_3.5_Å_of_the_moving_H_xyz": "H 0.00 0.00 0.00; H -0.09 -0.22 -0.89; Zn 1.34 -1.29 0.48; In -0.02 0.96 1.88; In -1.76 -0.19 -1.63; O 1.99 -1.30 -1.42; O -1.57 1.97 -1.43; O -3.07 -0.14 0.32; O 0.51 -3.03 0.55; Zn 2.37 2.01 -0.42; O 1.47 2.55 1.22; O 1.55 1.79 -2.14; O -1.62 -2.40 -1.55; Zn 1.68 -0.11 -2.89; O 2.93 -1.06 1.44; Ga 0.00 2.74 -2.11; Zn -2.54 -1.22 2.04; O -0.44 -0.03 -3.46; O -1.57 0.05 3.12", "imaginary_wavenumber_cm⁻¹": 344}, "end": {"hydrogen_is": "H₂", "hydrogen": [{"nearest_O_Å": 2.485, "its_metals": "In at 2.14 Å (5 O), Zn at 2.17 Å (3 O)", "other_H_Å": 0.767, "Bader_charge_e": -0.09}, {"nearest_O_Å": 2.096, "its_metals": "In at 2.11 Å (5 O)", "other_H_Å": 0.767, "Bader_charge_e": 0.02}], "trapped_electrons": {"of_the_highest_filled_level": "In with 4 O has 24% (and gains 0.81 e), Zn with 3 O has 12% (and gains 0.23 e)", "closest_of_those_metals": "In–Zn at 2.79 Å, against 3.46 in the perfect film"}}, "end_over_the_start_eV": {"r²SCAN": 0.63, "HSE06": 0.65, "DD-PBE0": 0.69, "HISS": 0.84, "HSE06, relaxed": 0.66}, "barrier_eV": {"r²SCAN": 0.84, "HSE06": 0.89, "DD-PBE0": 0.94, "HISS": 1.06, "HSE06, relaxed": 0.91}, "barrier's_range_across_methods": {"eV": 0.22, "percent_of_their_mean": 24}, "zero-point_change_eV": -0.03, "rates": {"100 °C": {"prefactor_THz": 41.0, "log10_of_the_rate_per_second": {"r²SCAN": 2.2, "HSE06": 1.6, "DD-PBE0": 0.9, "HISS": -0.8, "HSE06, relaxed": 1.4}, "range_in_decades": 3.0, "H's_rate_over_D's": 1.3}, "250 °C": {"prefactor_THz": 37.0, "log10_of_the_rate_per_second": {"r²SCAN": 5.4, "HSE06": 5.0, "DD-PBE0": 4.5, "HISS": 3.3, "HSE06, relaxed": 4.8}, "range_in_decades": 2.1, "H's_rate_over_D's": 1.3}, "400 °C": {"prefactor_THz": 35.0, "log10_of_the_rate_per_second": {"r²SCAN": 7.2, "HSE06": 6.9, "DD-PBE0": 6.5, "HISS": 5.6, "HSE06, relaxed": 6.8}, "range_in_decades": 1.7, "H's_rate_over_D's": 1.3}}}, {"hop": "H moves among the metals", "saddles_on_the_way": 1, "H_moves_Å": [3.54, 1.12], "film's_change": {"furthest_move": "O by 1.18 Å", "move_over_0.5_Å": "2 O", "bonds_broken": "1 Zn–O", "bonds_made": "1 Ga–O"}, "saddle": {"its_unstable_mode_moves_most": "H", "hydrogen": [{"nearest_O_Å": 2.352, "its_metals": "Zn at 1.60 Å (3 O), Zn at 1.88 Å (3 O)", "other_H_Å": 2.725, "Bader_charge_e": -0.44}, {"nearest_O_Å": 2.949, "its_metals": "Zn at 1.83 Å (3 O), In at 1.88 Å (4 O)", "other_H_Å": 2.725, "Bader_charge_e": -0.47}], "atoms_within_3.5_Å_of_the_moving_H_xyz": "H 0.00 0.00 0.00; Zn -0.10 1.59 -0.12; Zn -1.27 -1.29 0.51; O 0.11 -1.44 1.86; O -1.09 -1.55 -1.44; O 1.89 1.68 -0.36; Ga 2.20 0.17 -1.35; H -2.61 -0.08 0.79; Zn -0.73 -0.09 -2.66; O -0.84 1.89 -1.92; In 1.86 -2.06 0.95; O -1.06 2.47 1.38; O 2.47 -1.60 -1.00; Zn 2.47 1.40 1.45; O 1.36 0.40 -2.98", "imaginary_wavenumber_cm⁻¹": 114}, "end": {"hydrogen_is": "two H on metals", "hydrogen": [{"nearest_O_Å": 2.387, "its_metals": "Ga at 1.70 Å (4 O), Zn at 1.79 Å (4 O)", "other_H_Å": 3.393, "Bader_charge_e": -0.45}, {"nearest_O_Å": 2.91, "its_metals": "Zn at 1.78 Å (3 O), In at 1.89 Å (4 O)", "other_H_Å": 3.393, "Bader_charge_e": -0.47}]}, "end_over_the_start_eV": {"r²SCAN": 0.69, "HSE06": 0.8, "DD-PBE0": 0.84, "HISS": 1.01, "HSE06, relaxed": 0.8}, "barrier_eV": {"r²SCAN": 1.06, "HSE06": 1.19, "DD-PBE0": 1.23, "HISS": 1.41, "HSE06, relaxed": 1.19}, "barrier's_range_across_methods": {"eV": 0.35, "percent_of_their_mean": 28}, "zero-point_change_eV": -0.08, "rates": {"100 °C": {"prefactor_THz": 190.0, "log10_of_the_rate_per_second": {"r²SCAN": -0.1, "HSE06": -1.8, "DD-PBE0": -2.3, "HISS": -4.8, "HSE06, relaxed": -1.8}, "range_in_decades": 4.7, "H's_rate_over_D's": 1.3}, "250 °C": {"prefactor_THz": 120.0, "log10_of_the_rate_per_second": {"r²SCAN": 3.8, "HSE06": 2.6, "DD-PBE0": 2.3, "HISS": 0.5, "HSE06, relaxed": 2.6}, "range_in_decades": 3.3, "H's_rate_over_D's": 1.2}, "400 °C": {"prefactor_THz": 100.0, "log10_of_the_rate_per_second": {"r²SCAN": 6.0, "HSE06": 5.1, "DD-PBE0": 4.8, "HISS": 3.4, "HSE06, relaxed": 5.1}, "range_in_decades": 2.6, "H's_rate_over_D's": 1.2}}}]}], "note_on_the_runs": "A run of rough relaxations has up to four, with the time of all and the steps of the longest.", "run_times": ["rough r²SCAN relaxations of a search, in our DFT code, 8 runs (163 atoms): 291 to 634 s each on 8 vCPUs (AMD EPYC, Intel Xeon).", "rough r²SCAN bands, with their saddles and descents, in our DFT code, 16 runs (163 atoms): 141 to 1,707 s each on 8 vCPUs (AMD EPYC, Intel Xeon).", "r²SCAN saddle search and single point, in our DFT code, 4 runs (163 atoms): 289 to 324 s each on 8 vCPUs (AMD EPYC).", "single points in HSE06, DD-PBE0, HISS, with the search for lower states, in our DFT code, 6 runs (163 atoms): 36 to 111 s each on one H200.", "HSE06 saddle search and single point, in our DFT code, 3 runs (163 atoms): 32 to 43 s each on one H200.", "r²SCAN relaxation and single point, in our DFT code, 3 runs (163 atoms): 213 to 268 s each on 8 vCPUs (AMD EPYC).", "HSE06 relaxation and single point, in our DFT code, 3 runs (163 atoms): 20 to 30 s each on one H200.", "the whole cell's rough r²SCAN force constants, by finite differences, in our DFT code, 3 runs (163 atoms): 150 to 179 s each on one H200.", "the whole cell's rough r²SCAN force constants, by finite differences, in our DFT code (163 atoms): 177 s on one H100.", "single point with r²SCAN, then the RPA, in our DFT code, 2 runs (163 atoms): 80 to 82 s each on one H200."]}